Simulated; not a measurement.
{"series": "Adsorption of HBr on layered materials", "what_changes": "the material", "about": "These values are gathered from the members' own records, and the series may have further members that aren't given here. A pair of members is compared in the methods that have both. The methods disagree on it if two put it in opposite orders, each by more than any stated margin, and it's otherwise too close to tell if one is within that margin. Signs are counted likewise. A percentage is null where the mean size is within the margin. Agreement between methods doesn't show that they're right.", "quantities": [{"quantity": "adsorption energy, in eV", "methods_and_checks": ["Plane-wave PAW DFT, with one adsorbate in a periodic slab's cell. A learned potential proposed the poses, r²SCAN+rVV10 relaxed the best, and the other functionals took its lowest structure, which they relaxed again on metals and left as it was elsewhere, so another form may be lower in them. Each value is for the lowest structure found in which the adsorbate stays whole, counted from the clean slab and the free adsorbate, and is negative for binding. A member that reacted in every start, or in effect in its lowest structure, is missing. Reactions weren't searched for and no barrier was calculated, so a member with no remark on a lower product may be only metastable too. Members can also differ in their cell, as each one's coverage shows, and unlike surfaces in their slab's thickness and in how fully they're ended."], "members": [{"member": "a free sheet of graphene", "note": "0.8 per nm²; no bond to the surface; its class is unchecked against measurements", "r²SCAN+rVV10": -0.17, "rev-vdW-DF2": -0.17, "RPBE-D3": -0.19}, {"member": "graphite(0001)", "note": "0.8 per nm²; no bond to the surface; its class is unchecked against measurements", "r²SCAN+rVV10": -0.19, "rev-vdW-DF2": -0.18, "RPBE-D3": -0.21}, {"member": "a free monolayer of h-BN", "note": "0.7 per nm²; hydrogen-bonded; its class is unchecked against measurements", "r²SCAN+rVV10": -0.2, "rev-vdW-DF2": -0.19, "RPBE-D3": -0.21, "HSE06-D3": -0.22, "ωB97M-V": -0.18}, {"member": "a free monolayer of MoS₂", "note": "0.7 per nm²; hydrogen-bonded; its class is unchecked against measurements", "r²SCAN+rVV10": -0.17, "rev-vdW-DF2": -0.18, "RPBE-D3": -0.21, "HSE06-D3": -0.28, "ωB97M-V": -0.18}, {"member": "a free monolayer of MoSe₂", "note": "0.7 per nm²; hydrogen-bonded; its class is unchecked against measurements", "r²SCAN+rVV10": -0.18, "rev-vdW-DF2": -0.18, "RPBE-D3": -0.22, "HSE06-D3": -0.29, "ωB97M-V": -0.18}, {"member": "a free monolayer of WS₂", "note": "0.7 per nm²; hydrogen-bonded; its class is unchecked against measurements", "r²SCAN+rVV10": -0.17, "rev-vdW-DF2": -0.17, "RPBE-D3": -0.22, "HSE06-D3": -0.28, "ωB97M-V": -0.18}, {"member": "a free monolayer of WSe₂", "note": "0.7 per nm²; hydrogen-bonded; its class is unchecked against measurements", "r²SCAN+rVV10": -0.18, "rev-vdW-DF2": -0.18, "RPBE-D3": -0.23, "HSE06-D3": -0.3, "ωB97M-V": -0.18}], "agreement": {"margin": 0.05, "all methods": {"on_each_member's_sign": {"agree": 7, "disagree": 0}, "on_each_pair's_order": {"agree": 0, "disagree": 0, "too_close_to_tell": 21}}, "rev-vdW-DF2 against r²SCAN+rVV10": {"on_each_member's_sign": {"agree": 7, "disagree": 0}, "on_each_pair's_order": {"agree": 0, "disagree": 0, "too_close_to_tell": 21}, "mean_difference": 0.00143, "mean_absolute_difference_as_percent_of_the_mean_size": 2.4, "mean_absolute_difference_in_changes_between_members_as_percent_of_their_mean_size": null}, "RPBE-D3 against r²SCAN+rVV10": {"on_each_member's_sign": {"agree": 7, "disagree": 0}, "on_each_pair's_order": {"agree": 0, "disagree": 0, "too_close_to_tell": 21}, "mean_difference": -0.0329, "mean_absolute_difference_as_percent_of_the_mean_size": 18.3, "mean_absolute_difference_in_changes_between_members_as_percent_of_their_mean_size": null}, "HSE06-D3 against r²SCAN+rVV10": {"on_each_member's_sign": {"agree": 5, "disagree": 0}, "on_each_pair's_order": {"agree": 0, "disagree": 0, "too_close_to_tell": 10}, "mean_difference": -0.094, "mean_absolute_difference_as_percent_of_the_mean_size": 52.2, "mean_absolute_difference_in_changes_between_members_as_percent_of_their_mean_size": null}, "ωB97M-V against r²SCAN+rVV10": {"on_each_member's_sign": {"agree": 5, "disagree": 0}, "on_each_pair's_order": {"agree": 0, "disagree": 0, "too_close_to_tell": 10}, "mean_difference": 0.0, "mean_absolute_difference_as_percent_of_the_mean_size": 4.4, "mean_absolute_difference_in_changes_between_members_as_percent_of_their_mean_size": null}}}]}